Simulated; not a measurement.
{"material": "amorphous Al₆₉Si₃₁ oxide", "family": "silicate, aluminate and oxynitride glasses", "design": {"Al": 69, "Mg": 0, "Sr": 0, "La": 0, "Y": 0, "Sc": 0, "Ta": 0, "Ti": 0, "nitrogen": 0}, "nominal_atomic_percent": {"Al": 25.99, "Si": 11.68, "O": 62.34}, "method": "One small cell of this glass, which a learned potential quenched from the melt. r²SCAN in the DFT code relaxed the atoms without spin, in a cell whose volume the potential had set, and HSE06 was run on the result. A gap lies between a cell's highest filled and lowest empty levels at Γ, so tail and defect states count. The formation energy is from the elements' crystals and O₂ and N₂ molecules, with no correction. The quench is many orders of magnitude faster than any real melt's, and the glass has no hydrogen or pores, so a deposited film may be denser or lighter. This composition may crystallise or unmix when it is really melted.", "check_against_measurements": "None of these values has been checked against measurements.", "atoms_in_the_cell": {"Al": 20, "O": 48, "Si": 9}, "shows_crystalline_order": false, "formation_energy_ev_per_atom": -3.019, "r2scan_gap_ev": 4.123, "hse06_gap_ev": 5.232, "relaxation": {"converged": true, "steps": 9, "energy_change_ev": -0.093, "largest_force_left_ev_per_angstrom": 0.033}, "structure_from_the_learned_potential": {"cubic_cell_side_angstrom": 9.868, "positions_angstrom": {"Al": [[0.768, 8.288, 8.743], [5.331, 4.194, 7.194], [3.211, 9.064, 9.172], [1.788, 4.451, 1.049], [2.865, 5.8, 8.544], [9.85, 2.491, 1.217], [2.85, 5.139, 3.552], [2.109, 3.622, 6.28], [9.701, 1.492, 6.641], [2.033, 7.762, 1.747], [2.782, 9.208, 4.422], [7.345, 2.311, 8.836], [2.033, 1.633, 8.845], [5.224, 0.571, 8.1], [4.692, 9.144, 2.071], [5.289, 7.049, 4.473], [0.133, 3.711, 3.911], [7.304, 0.38, 1.012], [8.23, 3.76, 6.18], [6.377, 7.033, 0.552]], "O": [[8.251, 2.163, 7.348], [9.79, 9.582, 7.004], [2.081, 6.12, 2.247], [3.15, 0.928, 5.048], [4.267, 8.452, 3.679], [9.108, 4.543, 7.486], [4.446, 5.838, 7.615], [0.581, 7.835, 0.701], [8.811, 9.251, 1.9], [3.878, 3.239, 6.344], [5.965, 3.35, 8.589], [5.401, 1.122, 6.479], [8.795, 4.904, 4.533], [6.813, 1.205, 2.46], [1.042, 5.315, 9.521], [6.194, 8.705, 1.246], [5.53, 3.258, 1.515], [6.579, 0.702, 9.21], [8.419, 1.932, 0.388], [3.274, 4.041, 2.214], [1.448, 2.686, 0.249], [4.275, 0.946, 2.132], [1.575, 9.11, 2.911], [1.803, 5.094, 7.237], [3.436, 8.497, 0.991], [2.437, 7.512, 8.658], [1.51, 9.832, 9.136], [1.677, 8.33, 5.457], [1.412, 2.231, 7.246], [5.257, 5.895, 1.258], [5.665, 7.612, 6.063], [9.42, 6.995, 3.047], [4.644, 8.711, 8.124], [1.762, 4.114, 4.588], [9.811, 7.05, 7.903], [3.445, 4.626, 9.768], [9.471, 2.652, 5.265], [3.687, 0.993, 8.852], [8.041, 6.736, 0.837], [0.327, 3.989, 2.14], [0.218, 1.546, 2.662], [4.103, 5.821, 4.429], [5.124, 2.456, 4.121], [9.463, 9.675, 4.516], [6.897, 6.781, 3.805], [6.599, 4.286, 6.057], [8.953, 7.357, 5.511], [6.438, 7.043, 8.692]], "Si": [[5.416, 2.002, 2.579], [0.096, 8.603, 5.692], [0.33, 5.51, 8.052], [4.518, 4.474, 1.169], [8.399, 6.477, 4.257], [5.351, 7.288, 7.568], [9.092, 7.581, 1.599], [0.083, 0.016, 3.014], [4.421, 1.864, 5.455]]}}, "structure_relaxed_by_dft": {"cubic_cell_side_angstrom": 9.868, "positions_angstrom": {"Al": [[0.838, 8.162, 8.841], [5.35, 4.2, 7.184], [3.227, 9.05, 9.178], [1.794, 4.421, 1.039], [2.931, 5.759, 8.527], [9.831, 2.496, 1.207], [2.886, 5.117, 3.569], [2.115, 3.617, 6.286], [9.64, 1.545, 6.61], [2.066, 7.756, 1.807], [2.773, 9.224, 4.433], [7.319, 2.324, 8.823], [2.002, 1.594, 8.824], [5.213, 0.572, 8.098], [4.693, 9.15, 2.09], [5.295, 7.032, 4.486], [0.126, 3.769, 3.919], [7.293, 0.399, 1.005], [8.201, 3.799, 6.159], [6.385, 7.029, 0.541]], "O": [[8.2, 2.223, 7.32], [9.716, 9.669, 6.92], [2.114, 6.118, 2.298], [3.163, 0.937, 5.054], [4.241, 8.429, 3.683], [9.118, 4.565, 7.443], [4.489, 5.836, 7.624], [0.613, 7.766, 0.752], [8.82, 9.237, 1.827], [3.881, 3.237, 6.346], [5.944, 3.362, 8.584], [5.41, 1.133, 6.487], [8.788, 4.949, 4.54], [6.837, 1.217, 2.468], [0.988, 5.28, 9.547], [6.188, 8.706, 1.245], [5.552, 3.266, 1.542], [6.564, 0.716, 9.213], [8.409, 1.941, 0.366], [3.274, 4.02, 2.213], [1.428, 2.659, 0.233], [4.302, 0.955, 2.147], [1.579, 9.126, 2.911], [1.826, 5.085, 7.264], [3.436, 8.511, 1.008], [2.49, 7.451, 8.725], [1.494, 9.765, 9.095], [1.643, 8.368, 5.461], [1.383, 2.231, 7.232], [5.238, 5.893, 1.217], [5.68, 7.619, 6.065], [9.427, 7.02, 3.067], [4.651, 8.7, 8.134], [1.761, 4.125, 4.599], [9.825, 7.043, 7.932], [3.421, 4.586, 9.78], [9.437, 2.683, 5.228], [3.666, 0.977, 8.856], [8.048, 6.708, 0.84], [0.325, 3.985, 2.142], [0.218, 1.53, 2.618], [4.137, 5.782, 4.456], [5.157, 2.456, 4.135], [9.416, 9.666, 4.446], [6.896, 6.808, 3.797], [6.585, 4.347, 6.04], [8.925, 7.39, 5.532], [6.486, 7.046, 8.68]], "Si": [[5.44, 2.005, 2.594], [0.054, 8.656, 5.668], [0.334, 5.488, 8.068], [4.523, 4.456, 1.171], [8.393, 6.518, 4.271], [5.388, 7.291, 7.571], [9.092, 7.555, 1.602], [0.072, 0.009, 2.965], [4.432, 1.869, 5.458]]}}, "run_times": ["a learned potential's quench at 7 K/ps in LAMMPS, 4 melts to a run, 4 runs (398 to 401 atoms): 4,048 to 4,113 s each on 4 vCPUs (AMD EPYC).", "a learned potential's quench of 6 small cells in LAMMPS (77 atoms): 215 s on 4 vCPUs (AMD EPYC).", "r²SCAN relaxation, 6 runs (77 atoms): 14 to 59 s each on 16 vCPUs (AMD EPYC, Intel Xeon).", "r²SCAN single point, 6 runs (77 atoms): 7 to 14 s each on 16 vCPUs (AMD EPYC, Intel Xeon).", "HSE06 single point, 6 runs (77 atoms): 19 to 94 s each on 16 vCPUs (AMD EPYC, Intel Xeon)."]}